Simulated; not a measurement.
{"formula": "YSn", "space_group": "Pnma", "property": "Bader charges", "method": {"name": "r²SCAN, with Bader's analysis of the density", "program": "our DFT code", "known_error": "In our tests on over 100 crystals, our DFT code's and VASP's mean charges of an element differed by 0.01 e in the median, and by about 0.3 e at most, in perchlorates, where our DFT code's match a calculation with all the electrons."}, "notes": ["A Bader charge is not an oxidation state: in a salt it's usually smaller, and in an alloy it also counts how the atoms share the space.", "Our own script averages the atoms' charges, and gives any maximum of the density on a bond between two like atoms of a non-metal or metalloid to those atoms.", "Electrons between the atoms, as in an electride, count as an atom's unless the density has a maximum there.", "The values leave out spin–orbit coupling."], "structure": {"cell": {"a": 8.413, "b": 4.262, "c": 6.139}, "sites": [["Y", "4c", 0.1815, 0.25, 0.1243], ["Sn", "4c", 0.0451, 0.25, 0.6564]], "relaxed_in": "r²SCAN", "starting_structure": "a guess, made by putting other elements into a known structure and scaling its cell"}, "values": {"mean_charges_e": {"Y": 1.52, "Sn": -1.52}, "mean_basin_volumes_Å3": {"Y": 18.4, "Sn": 36.6}}, "ground_state": {"method": "r²SCAN", "program": "our DFT code", "energy_above_hull_meV_per_atom": 13, "magnetic_order": "none"}, "notes_on_the_results": {"notes": ["The remaining notes are on the crystal's structure and ground state.", "The crystal lies 13 meV per atom above another structure of this formula, one built by analogy in space group Cmcm."]}, "run_times": {"this_property": ["Our DFT code, r²SCAN single point with Bader charges (8 atoms, 400 k-points): 26 s on 4 vCPUs (AMD EPYC)."]}}